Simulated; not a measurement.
{"material": "P6₃/mmc MoS₂(0001) on R-3c Ga₂O₃(0001)", "family": "junctions of semiconductors and insulators", "design": {"substrate": "Ga2O3 R-3c", "film": "MoS2", "fit": 1}, "method": "One abrupt interface between two stoichiometric slabs in vacuum, at 0 K, with the film strained to the substrate. Indices are on the axes of each space group's standard setting. Each crystal was relaxed beforehand in r²SCAN+rVV10 in VASP. The learned potential PET-MAD ranked its faces and endings, and with D3 chose the arrangement, and but for magnetic metals and some other magnets set the film's thinning and inner displacements and each slab's far face, which DFT holds as they are. r²SCAN+rVV10 in our DFT code (PAW, 480 eV, dipole correction) relaxed up to 6 Å on each side of the interface, and the same atoms of each slab alone, for up to three pairs of endings. The values are those of the pair with the highest work of separation less the cost of its two cuts, which is the potential's less what the bare slabs gain in DFT. Band edges are those of the unstrained bulk crystals in HSE06, plus any spin–orbit shift from r²SCAN in VASP, lined up by the atoms' potentials in each slab's middle, and followed to the interface along any field there.", "check_against_measurements": {"summary": "The valence offsets were compared with published measurements on 103 pairs, whatever face was measured, and the conduction offsets on 40, many of them derived from measured gaps. They were 0.91 and 0.93 eV off (root mean square). Half of the valence offsets were within 0.38 eV, but 19 missed by over 1 eV, and the worst by 3.9 eV. Sorted afterwards, those with a face that is said to be made neutral by a partly filled plane, or with a warning of a field, did no better than predicting no change, and those with a gap of over 6 eV were about 1.2 eV off. The work and the dipole are unchecked. About a fifth of the library was added after this comparison: most of its magnets, ordered alloys and semimetals, every crystal of over 24 atoms, and those with Pr, Nd or a noble gas.", "properties": {"valence offset": {"bar": "missed, with a mean error in a change of 0.92 eV, against a bar of 0.35 and 1.76 for predicting no change", "least_change_taken_as_resolved": "0.95 eV"}, "conduction offset": {"bar": "missed, with a mean error in a change of 0.70 eV, against a bar of 0.35 and 1.42 for predicting no change", "least_change_taken_as_resolved": "0.95 eV"}}}, "known_limit": "Our DFT code often warns that a k-mesh, which is shifted off Γ, lacks the crystal's symmetry. For 107 bulk crystals with that warning, the HSE06 gaps were within 0.1 eV of VASP's. Its effect on the slabs is untested.", "warnings": ["Nothing tests how far the two crystals would react in time, or whether this interface could be grown. Other faces, endings or oxygen contents can give very different values."], "substrate": {"formula": "Ga2O3", "space_group": "R-3c", "lattice_lengths_A": [4.985, 4.985, 13.421], "face": "(0001)", "cells_in_the_ending": 1, "outer_planes_before_relaxing": "Ga, O₃ at 0.8 Å, Ga at 1.6 Å, Ga at 2.2 Å", "on_the_relaxed_bare_face": "each element's outermost atom lies at a depth of 0.0 Å for Ga and 0.1 Å for O", "hse06_gap_eV": 4.63, "r2scan_rvv10_gap_without_spin_orbit_coupling_eV": 3.53, "spin_orbit_coupling_included": true, "bare_ionisation_energy_eV": 7.95, "bare_electron_affinity_eV": 3.31}, "film": {"formula": "MoS2", "space_group": "P6_3/mmc", "lattice_lengths_A": [3.175, 3.175, 12.402], "face": "(0001)", "cells_in_the_ending": 1, "outer_planes_before_relaxing": "S, Mo at 1.6 Å", "on_the_relaxed_bare_face": "each element's outermost atom lies at a depth of 0.0 Å for S and 1.5 Å for Mo", "note": "The lattice lengths are the unstrained crystal's, and the bare levels the strained film's.", "hse06_gap_eV": 1.45, "r2scan_rvv10_gap_without_spin_orbit_coupling_eV": 1.01, "spin_orbit_coupling_included": true, "bare_ionisation_energy_eV": 5.87, "bare_electron_affinity_eV": 4.42}, "fit": "7 cells of MoS₂(0001) on 3 of Ga₂O₃(0001), with [1-540] along [10-10], in 64.6 Å² and 204 atoms; the film is strained by +2.8% and +2.8% in the plane and −1.0% along its normal", "values": {"valence_offset_eV": 1.49, "conduction_offset_eV": -1.7, "work_of_separation_J_per_m2": 0.44, "shortest_distance_across_A": 2.68, "interface_dipole_eV": -0.59, "alignment": "straddling (type I), with the lower conduction edge in MoS₂ and the higher valence edge in MoS₂"}, "standard_errors": {}, "definitions": {"valence_offset_eV": "The film's valence edge less the substrate's.", "conduction_offset_eV": "The film's conduction edge less the substrate's.", "work_of_separation_J_per_m2": "The energy to part the interface into two relaxed slabs, with the film still strained.", "shortest_distance_across_A": "The shortest distance between an atom of the substrate and one of the film.", "interface_dipole_eV": "How far joining raises the film's levels against the substrate's, from where a common vacuum level puts them."}, "search": ["the learned potential PET-MAD, with D3's dispersion, relaxed 32 placings, and has a work of separation of 0.50 J/m² for this one", "Ga₂O₃ ends, before relaxing and in one cell of its face, in Ga, O₃ at 0.8 Å, Ga at 1.6 Å, Ga at 2.2 Å", "MoS₂ ends, before relaxing and in one cell of its face, in S, Mo at 1.6 Å"], "other_endings": [], "bonding": "shortest distance across 2.68 Å (S–Ga, the film's atom first); contacts within 1.17 times their covalent radii and 0.7 Å of both atoms' shortest: none", "structure": {"cell_A": [[0.0, 8.635, 0.0], [-7.478, -4.318, 0.0], [0.0, 0.0, 53.76]], "symbols": "Ga O O O Ga Ga O O O Ga Ga O O O Ga Ga O O O Ga Ga O O O Ga Ga O O O Ga Ga O O O Ga Ga O O O Ga Ga O O O Ga Ga O O O Ga Ga O O O Ga Ga O O O Ga Ga O O O Ga Ga O O O Ga Ga O O O Ga Ga O O O Ga Ga O O O Ga Ga O O O Ga Ga O O O Ga Ga O O O Ga Ga O O O Ga Ga O O O Ga Ga O O O Ga Ga O O O Ga S Mo S S Mo S S Mo S S Mo S S Mo S S Mo S S Mo S S Mo S S Mo S S Mo S S Mo S S Mo S S Mo S S Mo S S Mo S S Mo S S Mo S S Mo S S Mo S S Mo S S Mo S S Mo S S Mo S S Mo S S Mo S S Mo S S Mo S S Mo S", "substrate_atoms": 120, "positions_from_the_learned_potential_A": [[-4.99, 2.88, 6.78], [-3.22, 2.94, 6.91], [-5.92, 4.38, 6.91], [-0.83, 1.32, 6.92], [-2.49, 1.44, 7.8], [-2.49, 4.32, 8.16], [-1.73, 2.78, 9.15], [-4.03, 1.43, 9.15], [-1.72, 0.11, 9.15], [-4.99, 2.88, 10.01], [-2.49, 1.44, 10.57], [-5.74, 1.57, 11.4], [-3.47, 2.88, 11.4], [-5.74, 4.19, 11.4], [-2.49, 4.32, 12.23], [-4.99, 2.88, 12.82], [-4.23, 1.31, 13.64], [-4.01, 4.32, 13.64], [-1.74, 3.01, 13.64], [-2.49, 1.44, 14.47], [-2.49, 4.32, 15.05], [-3.25, 0.13, 15.88], [-0.98, 1.44, 15.88], [-3.25, 2.75, 15.88], [-4.99, 2.88, 16.7], [-2.49, 1.44, 17.29], [-4.22, 4.19, 18.11], [-6.5, 2.89, 18.11], [-4.23, 1.57, 18.1], [-2.49, 4.31, 18.94], [-4.98, 2.88, 19.52], [-3.25, 2.98, 20.36], [-5.94, 4.33, 20.36], [-0.78, 1.34, 20.37], [-2.5, 1.45, 21.36], [-2.52, 4.31, 21.71], [-1.77, 2.81, 22.6], [-4.07, 1.41, 22.6], [-1.67, 0.13, 22.6], [-5.03, 2.89, 22.91], [-0.0, 2.88, 6.78], [-5.71, -1.38, 6.91], [-0.94, 4.38, 6.91], [-3.32, 5.63, 6.92], [-4.99, 5.76, 7.8], [-4.99, 0.0, 8.16], [-4.22, -1.54, 9.15], [-6.53, -2.88, 9.15], [-4.21, 4.42, 9.15], [-0.0, 2.88, 10.01], [-4.99, -2.88, 10.57], [-0.76, 1.57, 11.4], [-5.97, -1.44, 11.4], [-0.76, 4.19, 11.4], [-4.99, -0.0, 12.23], [-0.0, 2.88, 12.82], [-6.72, -3.01, 13.64], [-6.5, -0.0, 13.64], [-4.23, -1.31, 13.64], [-4.99, 5.76, 14.47], [-4.99, -0.0, 15.05], [-5.74, 4.45, 15.88], [-3.47, 5.76, 15.88], [-5.74, -1.57, 15.88], [-0.0, 2.88, 16.7], [-4.99, 5.76, 17.29], [-6.71, -0.13, 18.1], [-1.51, 2.88, 18.11], [-6.73, -2.75, 18.11], [-4.99, 0.01, 18.94], [-7.47, -1.44, 19.5], [-5.75, -1.34, 20.37], [-0.95, 4.32, 20.35], [-3.28, 5.65, 20.37], [-4.98, 5.76, 21.36], [-4.98, 0.02, 21.7], [-4.25, -1.49, 22.6], [-6.53, -2.93, 22.61], [-4.17, 4.43, 22.62], [-7.47, -1.43, 22.72], [-2.49, 7.2, 6.78], [-0.73, 7.26, 6.91], [-3.43, 0.06, 6.91], [-5.82, 1.32, 6.92], [-0.0, 5.76, 7.8], [-0.0, 0.0, 8.16], [-6.71, 2.78, 9.15], [-1.54, 5.75, 9.15], [-6.7, 0.11, 9.15], [-2.49, -1.44, 10.01], [-0.0, 5.76, 10.57], [-3.25, 5.89, 11.4], [-0.98, 7.2, 11.4], [-3.25, -0.13, 11.4], [-0.0, 8.64, 12.23], [-2.49, 7.2, 12.82], [-1.74, 5.63, 13.64], [-1.51, -0.0, 13.64], [-6.72, 3.01, 13.64], [-0.0, 5.76, 14.47], [-0.0, 8.64, 15.05], [-0.76, 4.45, 15.88], [-5.97, 1.44, 15.88], [-0.76, 7.07, 15.88], [-2.49, 7.2, 16.7], [-0.0, 5.76, 17.29], [-1.73, -0.13, 18.11], [-4.01, -1.43, 18.11], [-1.74, 5.88, 18.11], [-0.0, 8.63, 18.94], [-2.5, -1.44, 19.51], [-0.77, 7.3, 20.35], [-3.45, 0.01, 20.37], [-5.76, 1.33, 20.34], [-0.0, 5.76, 21.33], [-0.0, 0.01, 21.7], [-6.78, 2.82, 22.59], [-1.56, 5.67, 22.58], [-6.65, 0.13, 22.57], [-2.47, 7.19, 22.78], [-0.63, 2.96, 46.98], [-2.41, 3.57, 45.45], [-0.63, 2.96, 43.91], [-2.41, 3.57, 40.88], [-0.63, 2.95, 39.35], [-2.41, 3.57, 37.81], [-0.63, 2.95, 34.74], [-2.41, 3.57, 33.2], [-0.63, 2.95, 31.67], [-2.4, 3.57, 28.67], [-0.62, 2.95, 27.14], [-2.39, 3.57, 25.6], [-5.97, 4.81, 46.98], [-0.28, 1.1, 45.45], [-5.97, 4.81, 43.91], [-0.27, 1.1, 40.88], [-5.97, 4.8, 39.35], [-0.28, 1.1, 37.81], [-5.97, 4.8, 34.74], [-0.28, 1.1, 33.2], [-5.97, 4.8, 31.67], [-0.25, 1.1, 28.66], [-5.95, 4.81, 27.11], [-0.27, 1.1, 25.6], [-1.7, -0.13, 46.98], [-3.48, 0.49, 45.45], [-1.7, -0.13, 43.91], [-3.48, 0.48, 40.88], [-1.7, -0.13, 39.35], [-3.48, 0.48, 37.81], [-1.7, -0.13, 34.74], [-3.48, 0.48, 33.2], [-1.7, -0.13, 31.67], [-3.46, 0.48, 28.67], [-1.69, -0.13, 27.13], [-3.46, 0.48, 25.6], [-3.84, 2.34, 46.98], [-5.62, 2.96, 45.45], [-3.84, 2.34, 43.91], [-5.62, 2.95, 40.88], [-3.84, 2.33, 39.35], [-5.62, 2.95, 37.81], [-3.84, 2.33, 34.74], [-5.62, 2.95, 33.2], [-3.84, 2.33, 31.67], [-5.61, 2.95, 28.63], [-3.8, 2.33, 27.13], [-5.56, 2.95, 25.59], [-7.04, 1.72, 46.98], [-1.34, 6.66, 45.45], [-7.04, 1.72, 43.91], [-1.34, 6.65, 40.88], [-7.04, 1.72, 39.35], [-1.34, 6.65, 37.81], [-7.04, 1.72, 34.74], [-1.34, 6.65, 33.2], [-7.04, 1.72, 31.67], [-1.32, 6.65, 28.65], [-7.03, 1.71, 27.09], [-1.36, 6.66, 25.59], [-2.77, 5.42, 46.98], [-4.55, -2.6, 45.45], [-2.77, 5.42, 43.91], [-4.55, -2.6, 40.88], [-2.77, 5.42, 39.35], [-4.55, -2.6, 37.81], [-2.77, 5.42, 34.74], [-4.55, -2.6, 33.2], [-2.77, 5.42, 31.67], [-4.54, -2.6, 28.66], [-2.76, 5.41, 27.13], [-4.53, -2.6, 25.59], [-4.9, -0.75, 46.98], [-6.68, -0.13, 45.45], [-4.9, -0.74, 43.91], [-6.68, -0.13, 40.88], [-4.9, -0.75, 39.35], [-6.69, -0.13, 37.81], [-4.9, -0.75, 34.74], [-6.69, -0.13, 33.2], [-4.9, -0.75, 31.67], [-6.67, -0.12, 28.65], [-4.89, -0.76, 27.13], [-6.67, -0.16, 25.6]], "relaxed_positions_A": [[-4.99, 2.88, 6.78], [-3.22, 2.94, 6.91], [-5.92, 4.38, 6.91], [-0.83, 1.32, 6.92], [-2.49, 1.44, 7.8], [-2.49, 4.32, 8.16], [-1.73, 2.78, 9.15], [-4.03, 1.43, 9.15], [-1.72, 0.11, 9.15], [-4.99, 2.88, 10.01], [-2.49, 1.44, 10.57], [-5.74, 1.57, 11.4], [-3.47, 2.88, 11.4], [-5.74, 4.19, 11.4], [-2.49, 4.32, 12.23], [-4.99, 2.88, 12.82], [-4.23, 1.31, 13.64], [-4.01, 4.32, 13.64], [-1.74, 3.01, 13.64], [-2.49, 1.44, 14.47], [-2.49, 4.32, 15.05], [-3.25, 0.13, 15.88], [-0.98, 1.44, 15.88], [-3.25, 2.75, 15.88], [-4.99, 2.88, 16.7], [-2.49, 1.44, 17.29], [-4.22, 4.19, 18.11], [-6.5, 2.88, 18.11], [-4.23, 1.57, 18.11], [-2.49, 4.31, 18.94], [-4.99, 2.88, 19.51], [-3.26, 2.98, 20.35], [-5.94, 4.33, 20.36], [-0.78, 1.34, 20.37], [-2.5, 1.44, 21.36], [-2.51, 4.3, 21.7], [-1.76, 2.81, 22.59], [-4.07, 1.41, 22.59], [-1.66, 0.13, 22.6], [-5.03, 2.89, 22.9], [-0.0, 2.88, 6.78], [-5.71, -1.38, 6.91], [-0.94, 4.38, 6.91], [-3.32, 5.63, 6.92], [-4.99, 5.76, 7.8], [-4.99, 0.0, 8.16], [-4.22, -1.54, 9.15], [-6.53, -2.88, 9.15], [-4.21, 4.42, 9.15], [-0.0, 2.88, 10.01], [-4.99, -2.88, 10.57], [-0.76, 1.57, 11.4], [-5.97, -1.44, 11.4], [-0.76, 4.19, 11.4], [-4.99, 0.0, 12.23], [0.0, 2.88, 12.82], [-6.72, -3.01, 13.64], [-6.5, 0.0, 13.64], [-4.23, -1.31, 13.64], [-4.99, 5.76, 14.47], [-4.99, 0.0, 15.05], [-5.74, 4.45, 15.88], [-3.47, 5.76, 15.88], [-5.74, -1.57, 15.88], [0.0, 2.88, 16.7], [-4.99, 5.76, 17.29], [-6.72, -0.13, 18.11], [-1.51, 2.88, 18.11], [-6.73, -2.76, 18.11], [-4.99, 0.01, 18.94], [-7.48, -1.44, 19.49], [-5.75, -1.34, 20.36], [-0.95, 4.32, 20.35], [-3.28, 5.65, 20.36], [-4.98, 5.75, 21.35], [-4.97, 0.02, 21.69], [-4.25, -1.48, 22.59], [-6.53, -2.94, 22.6], [-4.16, 4.43, 22.61], [-7.47, -1.44, 22.68], [-2.49, 7.2, 6.78], [-0.73, 7.26, 6.91], [-3.43, 0.06, 6.91], [-5.82, 1.32, 6.92], [-0.0, 5.76, 7.8], [-0.0, 0.0, 8.16], [-6.71, 2.78, 9.15], [-1.54, 5.75, 9.15], [-6.7, 0.11, 9.15], [-2.49, -1.44, 10.01], [-0.0, 5.76, 10.57], [-3.25, 5.89, 11.4], [-0.98, 7.2, 11.4], [-3.25, -0.13, 11.4], [0.0, 8.64, 12.23], [-2.49, 7.2, 12.82], [-1.74, 5.63, 13.64], [-1.51, 0.0, 13.64], [-6.72, 3.01, 13.64], [0.0, 5.76, 14.47], [0.0, 8.64, 15.05], [-0.76, 4.45, 15.88], [-5.97, 1.44, 15.88], [-0.76, 7.07, 15.88], [-2.49, 7.2, 16.7], [0.0, 5.76, 17.29], [-1.73, -0.13, 18.11], [-4.01, -1.43, 18.11], [-1.74, 5.88, 18.11], [0.0, 8.63, 18.94], [-2.5, -1.44, 19.5], [-0.77, 7.3, 20.35], [-3.44, 0.01, 20.36], [-5.77, 1.33, 20.34], [-0.0, 5.76, 21.32], [-0.0, 0.0, 21.69], [-6.78, 2.81, 22.57], [-1.56, 5.67, 22.57], [-6.65, 0.13, 22.55], [-2.48, 7.19, 22.75], [-0.62, 2.95, 47.0], [-2.4, 3.57, 45.47], [-0.61, 2.95, 43.93], [-2.4, 3.57, 40.9], [-0.62, 2.95, 39.36], [-2.4, 3.57, 37.83], [-0.62, 2.95, 34.75], [-2.4, 3.57, 33.22], [-0.62, 2.95, 31.69], [-2.38, 3.56, 28.61], [-0.6, 2.94, 27.08], [-2.37, 3.57, 25.55], [-5.96, 4.8, 47.0], [-0.26, 1.1, 45.47], [-5.96, 4.8, 43.93], [-0.26, 1.1, 40.9], [-5.96, 4.8, 39.36], [-0.26, 1.1, 37.83], [-5.96, 4.8, 34.75], [-0.26, 1.1, 33.22], [-5.96, 4.8, 31.69], [-0.23, 1.09, 28.6], [-5.93, 4.8, 27.05], [-0.25, 1.09, 25.54], [-1.68, -0.13, 47.0], [-3.46, 0.49, 45.47], [-1.68, -0.13, 43.93], [-3.46, 0.48, 40.9], [-1.68, -0.13, 39.36], [-3.47, 0.48, 37.83], [-1.68, -0.14, 34.75], [-3.47, 0.48, 33.22], [-1.68, -0.14, 31.69], [-3.44, 0.47, 28.61], [-1.66, -0.14, 27.08], [-3.43, 0.46, 25.55], [-3.82, 2.34, 47.0], [-5.6, 2.95, 45.47], [-3.82, 2.34, 43.93], [-5.6, 2.95, 40.9], [-3.82, 2.33, 39.36], [-5.6, 2.95, 37.83], [-3.82, 2.33, 34.75], [-5.6, 2.95, 33.22], [-3.82, 2.33, 31.69], [-5.58, 2.93, 28.57], [-3.78, 2.32, 27.07], [-5.54, 2.94, 25.53], [-7.03, 1.72, 47.0], [-1.33, 6.65, 45.47], [-7.02, 1.72, 43.93], [-1.33, 6.65, 40.9], [-7.03, 1.72, 39.36], [-1.33, 6.65, 37.83], [-7.03, 1.71, 34.75], [-1.33, 6.65, 33.22], [-7.03, 1.72, 31.69], [-1.29, 6.63, 28.59], [-7.01, 1.7, 27.04], [-1.33, 6.66, 25.54], [-2.75, 5.42, 47.0], [-4.53, -2.6, 45.47], [-2.75, 5.42, 43.93], [-4.53, -2.6, 40.9], [-2.75, 5.42, 39.36], [-4.53, -2.6, 37.83], [-2.75, 5.42, 34.75], [-4.53, -2.6, 33.22], [-2.75, 5.42, 31.69], [-4.52, -2.62, 28.6], [-2.74, 5.41, 27.07], [-4.51, -2.61, 25.54], [-4.89, -0.75, 47.0], [-6.67, -0.13, 45.47], [-4.89, -0.75, 43.93], [-6.67, -0.13, 40.9], [-4.89, -0.75, 39.36], [-6.67, -0.13, 37.83], [-4.89, -0.75, 34.75], [-6.67, -0.14, 33.22], [-4.89, -0.75, 31.69], [-6.65, -0.13, 28.59], [-4.86, -0.77, 27.08], [-6.65, -0.17, 25.55]], "largest_force_eV_per_A": 0.062}, "run_times": ["structure search with the learned potential PET-MAD and D3 (204 atoms): 742 s on 16 vCPUs (AMD EPYC).", "r²SCAN+rVV10 potentials and edges of a bulk crystal in our DFT code, 2 runs (6 to 10 atoms): 5 s each on 16 vCPUs (AMD EPYC, Intel Xeon).", "HSE06 band edges of a bulk crystal in our DFT code, 2 runs (6 to 10 atoms): 6 to 7 s each on 16 vCPUs (AMD EPYC).", "r²SCAN+rVV10 relaxation of a slab in our DFT code, 3 runs (84 to 204 atoms): 38 to 777 s each on 16 vCPUs (AMD EPYC).", "r²SCAN+rVV10 single point of a slab in our DFT code (204 atoms): 302 s on 60 vCPUs (Intel Xeon).", "r²SCAN+rVV10 single point of a slab in our DFT code, 2 runs (84 to 120 atoms): 83 to 132 s each on 16 vCPUs (AMD EPYC)."]}